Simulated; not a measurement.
{"formula": "TaNb2Ru5", "space_group": "Pbam", "property": "plasma frequency and Fermi velocity", "method": {"name": "r²SCAN", "program": "The DFT code and BoltzTraP2 26.3.1", "known_error": "In our tests on 28 metals, its plasma frequencies missed the measured ones by 13% in the median and were mostly too high, most of all in the magnets Fe and FeSn, at 1.7 and 2.6 times the measured."}, "notes": ["BoltzTraP2 interpolated the bands from 6930 irreducible k-points. The sums over the Fermi surface are at 300 K, without spin–orbit coupling. The plasma frequency is Drude's, unscreened. All electrons are taken to have one mean free path λ, which isn't calculated. Correlations that make electrons heavier are left out."], "values": {"plasma_frequency_eV": 3.34, "rms_fermi_velocity_1e5_m_per_s": 4.43, "resistivity_times_mean_free_path_1e-16_ohm_m2": 20.9, "lowest_plasma_frequency_eV": 2.64, "highest_plasma_frequency_eV": 3.83, "resistivity_times_mean_free_path_along_best_axis_1e-16_ohm_m2": 16.1, "resistivity_times_mean_free_path_along_worst_axis_1e-16_ohm_m2": 32.8}, "structure": {"cell": {"a": 5.408, "b": 10.487, "c": 4.3}, "sites": [["Ta", "2a", 0, 0, 0], ["Nb", "4h", 0.1502, 0.3569, 0.5], ["Ru", "2c", 0, 0.5, 0], ["Ru", "4g", 0.127, 0.7636, 0], ["Ru", "4h", 0.1751, 0.1081, 0.5]], "relaxed_in": "r²SCAN", "starting_structure": "a guess, made by putting other elements into another crystal's structure, and relaxing or resizing it with learned potentials"}, "ground_state": {"method": "r²SCAN", "program": "dft", "energy_above_hull_meV_per_atom": 0, "magnetic_order": "none"}, "notes_on_the_results": {"notes": ["The plasma frequency is 3.83 eV along a, 3.42 along c and 2.64 along b, with a root mean square of 3.34. On their own k-mesh, these sums have 0.33 states per eV and atom at the Fermi level.", "The resistivity times λ is 16.1 × 10⁻¹⁶ Ω m² along a, 19.5 along c and 32.8 along b, with a harmonic mean of 20.9."]}, "run_times": {"this_property": ["r²SCAN single point with band energies, 23 runs (16 atoms, 180 k-points): from 11 s (bands at 64 k-points) to 64 s (bands at 320 k-points) on 16 vCPUs, summing to 13 min.", "BoltzTraP2, band interpolation and Boltzmann transport, 5 runs (16 atoms, 9 bands): from 4 s (64 irreducible k-points) to 34 s (2,536 irreducible k-points) on 4 vCPUs, summing to 53 s.", "BoltzTraP2, band interpolation and Boltzmann transport (16 atoms, 9 bands, 6,930 irreducible k-points): 2.7 min on 32 vCPUs (AMD EPYC).", "Together these used 4.9 vCPU-hours."]}}